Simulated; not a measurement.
{"material": "R-3m SrCN₂(11-20) on P-3m1 Nd₂O₃(0001)", "family": "junctions of semiconductors and insulators", "design": {"substrate": "Nd2O3", "film": "SrCN2", "fit": 1}, "method": "One abrupt interface between two stoichiometric slabs in vacuum, at 0 K, with the film strained to the substrate. Indices are on the axes of each space group's standard setting. Each crystal was relaxed beforehand in r²SCAN+rVV10 in VASP. The learned potential PET-MAD ranked its faces and endings, and with D3 chose the arrangement, and but for magnetic metals and some other magnets set the film's thinning and inner displacements and each slab's far face, which DFT holds as they are. r²SCAN+rVV10 in our DFT code (PAW, 480 eV, dipole correction) relaxed up to 6 Å on each side of the interface, and the same atoms of each slab alone, for up to three pairs of endings. The values are those of the pair with the highest work of separation less the cost of its two cuts, which is the potential's less what the bare slabs gain in DFT. Band edges are those of the unstrained bulk crystals in HSE06, plus any spin–orbit shift from r²SCAN in VASP, lined up by the atoms' potentials in each slab's middle, and followed to the interface along any field there.", "check_against_measurements": {"summary": "The valence offsets were compared with published measurements on 103 pairs, whatever face was measured, and the conduction offsets on 40, many of them derived from measured gaps. They were 0.91 and 0.93 eV off (root mean square). Half of the valence offsets were within 0.38 eV, but 19 missed by over 1 eV, and the worst by 3.9 eV. Sorted afterwards, those with a face that is said to be made neutral by a partly filled plane, or with a warning of a field, did no better than predicting no change, and those with a gap of over 6 eV were about 1.2 eV off. The work and the dipole are unchecked. About a fifth of the library was added after this comparison: most of its magnets, ordered alloys and semimetals, every crystal of over 24 atoms, and those with Pr, Nd or a noble gas.", "properties": {"valence offset": {"bar": "missed, with a mean error in a change of 0.92 eV, against a bar of 0.35 and 1.76 for predicting no change", "least_change_taken_as_resolved": "0.95 eV"}, "conduction offset": {"bar": "missed, with a mean error in a change of 0.70 eV, against a bar of 0.35 and 1.42 for predicting no change", "least_change_taken_as_resolved": "0.95 eV"}}}, "known_limit": "Our DFT code often warns that a k-mesh, which is shifted off Γ, lacks the crystal's symmetry. For 107 bulk crystals with that warning, the HSE06 gaps were within 0.1 eV of VASP's. Its effect on the slabs is untested.", "warnings": ["The 4f electrons of Nd are held in the core, as for a trivalent atom, by pslibrary's PAW files with an added f projector that was set by agreement with VASP.", "In real Nd₂O₃, 4f levels can lie inside this gap, which may then be narrower by half an eV or more, and neither code has them.", "Nothing tests how far the two crystals would react in time, or whether this interface could be grown. Other faces, endings or oxygen contents can give very different values."], "substrate": {"formula": "Nd2O3", "space_group": "P-3m1", "lattice_lengths_A": [3.841, 3.841, 5.984], "face": "(0001)", "cells_in_the_ending": 1, "outer_planes_before_relaxing": "O, Nd at 0.6 Å, O at 2.1 Å", "on_the_relaxed_bare_face": "each element's outermost atom lies at a depth of 0.0 Å for O and 0.6 Å for Nd", "hse06_gap_eV": 5.27, "r2scan_rvv10_gap_without_spin_orbit_coupling_eV": 4.22, "spin_orbit_coupling_included": true, "bare_ionisation_energy_eV": 6.74, "bare_electron_affinity_eV": 1.46}, "film": {"formula": "SrCN2", "space_group": "R-3m", "lattice_lengths_A": [3.952, 3.952, 15.122], "face": "(11-20)", "cells_in_the_ending": 1, "outer_planes_before_relaxing": "SrCN₂, SrCN₂ at 2.0 Å", "on_the_relaxed_bare_face": "each element's outermost atom lies at a depth of 0.0 Å for N, 0.0 Å for C and 0.0 Å for Sr", "note": "The lattice lengths are the unstrained crystal's, and the bare levels the strained film's.", "hse06_gap_eV": 4.41, "r2scan_rvv10_gap_without_spin_orbit_coupling_eV": 3.46, "spin_orbit_coupling_included": true, "bare_ionisation_energy_eV": 4.79, "bare_electron_affinity_eV": 0.39}, "fit": "3 cells of SrCN₂(11-20) on 8 of Nd₂O₃(0001), with [2-201] along [1-100], in 102.2 Å² and 280 atoms; the film is strained by +1.0% and −2.3% in the plane and −0.6% along its normal", "values": {"valence_offset_eV": 0.27, "conduction_offset_eV": -0.6, "work_of_separation_J_per_m2": 0.86, "shortest_distance_across_A": 2.39, "interface_dipole_eV": -1.67, "alignment": "straddling (type I), with the lower conduction edge in SrCN₂ and the higher valence edge in SrCN₂"}, "standard_errors": {}, "definitions": {"valence_offset_eV": "The film's valence edge less the substrate's.", "conduction_offset_eV": "The film's conduction edge less the substrate's.", "work_of_separation_J_per_m2": "The energy to part the interface into two relaxed slabs, with the film still strained.", "shortest_distance_across_A": "The shortest distance between an atom of the substrate and one of the film.", "interface_dipole_eV": "How far joining raises the film's levels against the substrate's, from where a common vacuum level puts them."}, "search": ["the learned potential PET-MAD, with D3's dispersion, relaxed 32 placings, and has a work of separation of 0.89 J/m² for this one", "Nd₂O₃ ends, before relaxing and in one cell of its face, in O, Nd at 0.6 Å, O at 2.1 Å", "SrCN₂ ends, before relaxing and in one cell of its face, in SrCN₂, SrCN₂ at 2.0 Å", "the potential has no spin, and was given La in place of Nd"], "other_endings": [], "bonding": "shortest distance across 2.39 Å (Sr–O, the film's atom first); contacts within 1.17 times their covalent radii and 0.7 Å of both atoms' shortest: Sr–O 4.9 per nm² at 2.39–2.66 Å, N–Nd 5.9 per nm² at 2.63–2.93 Å, C–Nd 2.9 per nm² at 2.86–3.17 Å", "structure": {"cell_A": [[0.0, 6.653, 0.0], [-15.365, 0.0, 0.0], [0.0, 0.0, 56.0]], "symbols": "O Nd O Nd O O Nd O Nd O O Nd O Nd O O Nd O Nd O O Nd O Nd O O Nd O Nd O O Nd O Nd O O Nd O Nd O O Nd O Nd O O Nd O Nd O O Nd O Nd O O Nd O Nd O O Nd O Nd O O Nd O Nd O O Nd O Nd O O Nd O Nd O O Nd O Nd O O Nd O Nd O O Nd O Nd O O Nd O Nd O O Nd O Nd O O Nd O Nd O O Nd O Nd O O Nd O Nd O O Nd O Nd O O Nd O Nd O O Nd O Nd O O Nd O Nd O O Nd O Nd O O Nd O Nd O O Nd O Nd O O Nd O Nd O Sr C N N Sr C N N Sr C N N Sr C N N Sr C N N Sr C N N Sr C N N Sr C N N Sr C N N Sr C N N Sr C N N Sr C N N Sr C N N Sr C N N Sr C N N Sr C N N Sr C N N Sr C N N Sr C N N Sr C N N Sr C N N Sr C N N Sr C N N Sr C N N Sr C N N Sr C N N Sr C N N Sr C N N Sr C N N Sr C N N", "substrate_atoms": 160, "positions_from_the_learned_potential_A": [[-11.52, 2.22, 6.74], [-9.6, 1.11, 7.42], [-11.52, 0.01, 8.99], [-11.53, 2.22, 10.52], [-9.6, 1.11, 11.22], [-11.52, 2.22, 13.03], [-9.6, 1.11, 13.67], [-11.52, 6.65, 15.15], [-11.52, 2.22, 16.62], [-9.6, 1.11, 17.27], [-11.52, 2.22, 19.01], [-9.6, 1.11, 19.65], [-11.52, 6.65, 21.13], [-11.52, 2.22, 22.61], [-9.6, 1.11, 23.25], [-11.43, 2.29, 25.05], [-9.63, 1.05, 25.78], [-11.73, 0.35, 27.24], [-11.52, 2.19, 28.69], [-9.84, 0.76, 29.79], [-13.44, 5.54, 6.74], [-11.52, 4.43, 7.42], [-13.44, 3.33, 8.99], [-13.45, 5.54, 10.52], [-11.52, 4.44, 11.22], [-13.44, 5.54, 13.03], [-11.52, 4.44, 13.67], [-13.44, 3.33, 15.15], [-13.44, 5.54, 16.62], [-11.52, 4.44, 17.27], [-13.44, 5.54, 19.01], [-11.52, 4.44, 19.65], [-13.44, 3.33, 21.13], [-13.44, 5.54, 22.61], [-11.52, 4.44, 23.25], [-13.47, 5.49, 25.12], [-11.57, 4.45, 25.83], [-13.48, 3.06, 27.23], [-13.42, 5.69, 28.8], [-11.46, 4.5, 28.37], [-7.68, 2.22, 6.74], [-5.76, 1.11, 7.42], [-7.68, 0.01, 8.99], [-7.68, 2.22, 10.52], [-5.76, 1.11, 11.22], [-7.68, 2.22, 13.03], [-5.76, 1.11, 13.67], [-7.68, 0.0, 15.15], [-7.68, 2.22, 16.62], [-5.76, 1.11, 17.27], [-7.68, 2.22, 19.01], [-5.76, 1.11, 19.65], [-7.68, 0.0, 21.13], [-7.68, 2.22, 22.61], [-5.76, 1.11, 23.25], [-7.68, 2.16, 25.08], [-5.77, 1.18, 25.83], [-8.02, 6.26, 27.45], [-7.85, 2.01, 29.11], [-5.84, 1.11, 28.41], [-9.6, 5.54, 6.74], [-7.68, 4.43, 7.42], [-9.6, 3.33, 8.99], [-9.61, 5.54, 10.52], [-7.68, 4.44, 11.22], [-9.6, 5.54, 13.03], [-7.68, 4.44, 13.67], [-9.6, 3.33, 15.15], [-9.6, 5.54, 16.62], [-7.68, 4.44, 17.27], [-9.6, 5.54, 19.01], [-7.68, 4.44, 19.65], [-9.6, 3.33, 21.13], [-9.6, 5.54, 22.61], [-7.68, 4.44, 23.25], [-9.64, 5.49, 25.09], [-7.67, 4.4, 25.76], [-9.27, 2.94, 27.51], [-9.43, 5.31, 29.02], [-7.44, 4.26, 29.78], [-3.84, 2.22, 6.74], [-1.92, 1.11, 7.42], [-3.84, 0.01, 8.99], [-3.84, 2.22, 10.52], [-1.92, 1.11, 11.22], [-3.84, 2.22, 13.03], [-1.92, 1.11, 13.67], [-3.84, 0.0, 15.15], [-3.84, 2.22, 16.62], [-1.92, 1.11, 17.27], [-3.84, 2.22, 19.01], [-1.92, 1.11, 19.65], [-3.84, 0.0, 21.13], [-3.84, 2.22, 22.61], [-1.92, 1.11, 23.25], [-3.85, 2.14, 25.08], [-1.87, 1.08, 25.8], [-3.51, 6.32, 27.55], [-3.76, 2.09, 28.87], [-1.78, 1.08, 29.74], [-5.76, 5.54, 6.74], [-3.84, 4.43, 7.42], [-5.76, 3.33, 8.99], [-5.76, 5.54, 10.52], [-3.84, 4.44, 11.22], [-5.76, 5.54, 13.03], [-3.84, 4.44, 13.67], [-5.76, 3.33, 15.15], [-5.76, 5.54, 16.62], [-3.84, 4.44, 17.27], [-5.76, 5.54, 19.01], [-3.84, 4.44, 19.65], [-5.76, 3.33, 21.13], [-5.76, 5.54, 22.61], [-3.84, 4.44, 23.25], [-5.76, 5.63, 25.12], [-3.81, 4.4, 25.75], [-5.67, 3.62, 27.12], [-5.71, 5.43, 28.63], [-4.09, 4.14, 29.85], [-0.0, 2.22, 6.74], [-13.45, 1.11, 7.42], [-15.36, 0.01, 8.99], [-0.0, 2.22, 10.52], [-13.44, 1.11, 11.22], [-0.0, 2.22, 13.03], [-13.44, 1.11, 13.67], [0.0, 0.0, 15.15], [-0.0, 2.22, 16.62], [-13.44, 1.11, 17.27], [-0.0, 2.22, 19.01], [-13.44, 1.11, 19.65], [0.0, 0.0, 21.13], [-0.0, 2.22, 22.61], [-13.44, 1.11, 23.25], [-0.09, 2.3, 25.02], [-13.46, 1.17, 25.7], [-15.17, 0.45, 27.28], [-15.26, 2.28, 28.76], [-13.34, 1.13, 29.88], [-1.92, 5.54, 6.74], [-0.0, 4.43, 7.42], [-1.92, 3.33, 8.99], [-1.92, 5.54, 10.52], [-15.36, 4.44, 11.22], [-1.92, 5.54, 13.03], [-0.0, 4.44, 13.67], [-1.92, 3.33, 15.15], [-1.92, 5.54, 16.62], [-0.0, 4.44, 17.27], [-1.92, 5.54, 19.01], [-0.0, 4.44, 19.65], [-1.92, 3.33, 21.13], [-1.92, 5.54, 22.61], [-0.0, 4.44, 23.25], [-1.87, 5.53, 25.09], [-15.36, 4.44, 25.86], [-2.22, 3.05, 27.39], [-2.09, 5.44, 29.2], [-0.09, 4.62, 28.44], [-8.77, 2.16, 49.17], [-8.76, 5.48, 49.26], [-9.49, 6.47, 49.24], [-8.03, 4.49, 49.26], [-11.33, 6.6, 47.43], [-11.33, 3.27, 47.32], [-7.08, 1.92, 47.32], [-10.46, 2.41, 47.33], [-8.77, 2.17, 45.32], [-8.77, 5.5, 45.39], [-9.64, 6.36, 45.38], [-7.9, 4.63, 45.39], [-11.34, 6.61, 43.38], [-11.33, 3.28, 43.38], [-7.02, 1.99, 43.38], [-10.53, 2.36, 43.38], [-8.78, 2.17, 41.42], [-8.77, 5.5, 41.42], [-9.58, 6.43, 41.42], [-7.97, 4.57, 41.42], [-11.34, 6.61, 39.45], [-11.33, 3.28, 39.45], [-7.02, 1.99, 39.45], [-10.53, 2.36, 39.45], [-8.78, 2.17, 37.49], [-8.77, 5.5, 37.49], [-9.58, 6.43, 37.49], [-7.97, 4.57, 37.49], [-11.25, 6.52, 35.54], [-11.33, 3.22, 35.4], [-7.11, 1.92, 35.4], [-10.45, 2.36, 35.38], [-8.76, 2.26, 33.4], [-8.74, 5.58, 33.38], [-9.63, 6.44, 33.34], [-7.86, 4.72, 33.45], [-5.95, 4.15, 31.74], [-6.02, 0.84, 31.49], [-6.86, 1.74, 31.59], [-10.72, 3.08, 31.38], [-13.89, 4.38, 49.17], [-13.88, 1.05, 49.26], [-14.61, 2.03, 49.24], [-13.15, 0.06, 49.26], [-1.09, 2.16, 47.43], [-1.09, 5.49, 47.32], [-12.21, 4.13, 47.32], [-0.22, 4.63, 47.33], [-13.89, 4.39, 45.32], [-13.89, 1.06, 45.39], [-14.76, 1.93, 45.38], [-13.02, 0.19, 45.39], [-1.09, 2.17, 43.38], [-1.09, 5.5, 43.38], [-12.14, 4.21, 43.38], [-0.29, 4.57, 43.38], [-13.9, 4.39, 41.42], [-13.89, 1.07, 41.42], [-14.7, 1.99, 41.42], [-13.09, 0.14, 41.42], [-1.09, 2.17, 39.45], [-1.09, 5.5, 39.45], [-12.14, 4.21, 39.45], [-0.29, 4.57, 39.45], [-13.9, 4.39, 37.49], [-13.89, 1.07, 37.49], [-14.7, 1.99, 37.49], [-13.09, 0.14, 37.49], [-1.12, 2.22, 35.62], [-1.05, 5.53, 35.48], [-12.19, 4.09, 35.4], [-0.19, 4.66, 35.43], [-13.89, 4.37, 33.45], [-13.84, 1.05, 33.81], [-14.66, 1.96, 33.83], [-13.02, 0.14, 33.72], [-11.52, 0.57, 31.72], [-11.56, 3.98, 31.31], [-12.41, 4.87, 31.19], [-0.27, 3.69, 31.22], [-3.65, 6.59, 49.17], [-3.63, 3.26, 49.26], [-4.36, 4.25, 49.24], [-2.91, 2.27, 49.26], [-6.21, 4.38, 47.43], [-6.21, 1.06, 47.32], [-1.96, 6.35, 47.32], [-5.34, 0.2, 47.33], [-3.65, 6.6, 45.32], [-3.65, 3.28, 45.39], [-4.52, 4.15, 45.38], [-2.78, 2.41, 45.39], [-6.21, 4.39, 43.38], [-6.21, 1.07, 43.38], [-1.9, 6.43, 43.38], [-5.41, 0.14, 43.38], [-3.65, 6.61, 41.42], [-3.65, 3.28, 41.42], [-4.46, 4.21, 41.42], [-2.85, 2.36, 41.42], [-6.21, 4.39, 39.45], [-6.21, 1.07, 39.45], [-1.9, 6.43, 39.45], [-5.41, 0.14, 39.45], [-3.65, 6.61, 37.49], [-3.65, 3.28, 37.49], [-4.46, 4.21, 37.49], [-2.85, 2.36, 37.49], [-6.24, 4.38, 35.56], [-6.24, 1.06, 35.41], [-1.93, 6.39, 35.52], [-5.36, 0.19, 35.42], [-3.62, 6.37, 33.56], [-3.58, 3.05, 33.62], [-4.41, 3.94, 33.77], [-2.75, 2.16, 33.49], [-0.93, 1.39, 31.98], [-0.93, 4.61, 31.67], [-1.57, 5.59, 32.04], [-5.17, 6.62, 31.33]], "relaxed_positions_A": [[-11.52, 2.22, 6.74], [-9.6, 1.11, 7.42], [-11.52, 0.01, 8.99], [-11.53, 2.22, 10.52], [-9.6, 1.11, 11.22], [-11.52, 2.22, 13.03], [-9.6, 1.11, 13.67], [-11.52, 6.65, 15.15], [-11.52, 2.22, 16.62], [-9.6, 1.11, 17.27], [-11.52, 2.22, 19.01], [-9.6, 1.11, 19.65], [-11.52, 6.65, 21.13], [-11.52, 2.22, 22.61], [-9.6, 1.11, 23.25], [-11.46, 2.28, 24.98], [-9.64, 1.06, 25.65], [-11.7, 0.35, 27.09], [-11.54, 2.2, 28.5], [-9.82, 0.75, 29.58], [-13.44, 5.54, 6.74], [-11.52, 4.43, 7.42], [-13.44, 3.33, 8.99], [-13.45, 5.54, 10.52], [-11.52, 4.44, 11.22], [-13.44, 5.54, 13.03], [-11.52, 4.44, 13.67], [-13.44, 3.33, 15.15], [-13.44, 5.54, 16.62], [-11.52, 4.44, 17.27], [-13.44, 5.54, 19.01], [-11.52, 4.44, 19.65], [-13.44, 3.33, 21.13], [-13.44, 5.54, 22.61], [-11.52, 4.44, 23.25], [-13.47, 5.5, 25.11], [-11.56, 4.43, 25.7], [-13.46, 3.03, 27.14], [-13.41, 5.69, 28.49], [-11.44, 4.5, 28.19], [-7.68, 2.22, 6.74], [-5.76, 1.11, 7.42], [-7.68, 0.01, 8.99], [-7.68, 2.22, 10.52], [-5.76, 1.11, 11.22], [-7.68, 2.22, 13.03], [-5.76, 1.11, 13.67], [-7.68, 0.0, 15.15], [-7.68, 2.22, 16.62], [-5.76, 1.11, 17.27], [-7.68, 2.22, 19.01], [-5.76, 1.11, 19.65], [-7.68, 0.0, 21.13], [-7.68, 2.22, 22.61], [-5.76, 1.11, 23.25], [-7.68, 2.17, 25.01], [-5.78, 1.18, 25.71], [-7.96, 6.34, 27.27], [-7.85, 1.96, 28.83], [-5.81, 1.1, 28.27], [-9.6, 5.54, 6.74], [-7.68, 4.43, 7.42], [-9.6, 3.33, 8.99], [-9.61, 5.54, 10.52], [-7.68, 4.44, 11.22], [-9.6, 5.54, 13.03], [-7.68, 4.44, 13.67], [-9.6, 3.33, 15.15], [-9.6, 5.54, 16.62], [-7.68, 4.44, 17.27], [-9.6, 5.54, 19.01], [-7.68, 4.44, 19.65], [-9.6, 3.33, 21.13], [-9.6, 5.54, 22.61], [-7.68, 4.44, 23.25], [-9.63, 5.48, 25.05], [-7.65, 4.39, 25.63], [-9.34, 2.94, 27.33], [-9.4, 5.33, 28.7], [-7.51, 4.22, 29.51], [-3.84, 2.22, 6.74], [-1.92, 1.11, 7.42], [-3.84, 0.01, 8.99], [-3.84, 2.22, 10.52], [-1.92, 1.11, 11.22], [-3.84, 2.22, 13.03], [-1.92, 1.11, 13.67], [-3.84, 0.0, 15.15], [-3.84, 2.22, 16.62], [-1.92, 1.11, 17.27], [-3.84, 2.22, 19.01], [-1.92, 1.11, 19.65], [-3.84, 0.0, 21.13], [-3.84, 2.22, 22.61], [-1.92, 1.11, 23.25], [-3.84, 2.14, 25.04], [-1.86, 1.08, 25.66], [-3.57, 6.3, 27.35], [-3.75, 2.1, 28.59], [-1.86, 1.01, 29.48], [-5.76, 5.54, 6.74], [-3.84, 4.43, 7.42], [-5.76, 3.33, 8.99], [-5.76, 5.54, 10.52], [-3.84, 4.44, 11.22], [-5.76, 5.54, 13.03], [-3.84, 4.44, 13.67], [-5.76, 3.33, 15.15], [-5.76, 5.54, 16.62], [-3.84, 4.44, 17.27], [-5.76, 5.54, 19.01], [-3.84, 4.44, 19.65], [-5.76, 3.33, 21.13], [-5.76, 5.54, 22.61], [-3.84, 4.44, 23.25], [-5.76, 5.63, 25.05], [-3.82, 4.4, 25.63], [-5.68, 3.59, 26.98], [-5.71, 5.42, 28.43], [-4.09, 4.13, 29.61], [-0.0, 2.22, 6.74], [-13.45, 1.11, 7.42], [-15.36, 0.01, 8.99], [-0.0, 2.22, 10.52], [-13.44, 1.11, 11.22], [0.0, 2.22, 13.03], [-13.44, 1.11, 13.67], [0.0, 0.0, 15.15], [0.0, 2.22, 16.62], [-13.44, 1.11, 17.27], [0.0, 2.22, 19.01], [-13.44, 1.11, 19.65], [0.0, 0.0, 21.13], [0.0, 2.22, 22.61], [-13.44, 1.11, 23.25], [-0.06, 2.3, 24.96], [-13.46, 1.17, 25.6], [-15.2, 0.43, 27.12], [-15.25, 2.27, 28.57], [-13.38, 1.09, 29.64], [-1.92, 5.54, 6.74], [-0.0, 4.43, 7.42], [-1.92, 3.33, 8.99], [-1.92, 5.54, 10.52], [-15.36, 4.44, 11.22], [-1.92, 5.54, 13.03], [0.0, 4.44, 13.67], [-1.92, 3.33, 15.15], [-1.92, 5.54, 16.62], [0.0, 4.44, 17.27], [-1.92, 5.54, 19.01], [0.0, 4.44, 19.65], [-1.92, 3.33, 21.13], [-1.92, 5.54, 22.61], [0.0, 4.44, 23.25], [-1.87, 5.53, 25.02], [-15.38, 4.43, 25.75], [-2.17, 3.1, 27.22], [-2.11, 5.4, 28.91], [-0.06, 4.59, 28.29], [-8.91, 2.05, 48.81], [-8.9, 5.37, 48.91], [-9.63, 6.36, 48.88], [-8.17, 4.38, 48.9], [-11.47, 6.49, 47.07], [-11.48, 3.16, 46.96], [-7.23, 1.8, 46.96], [-10.6, 2.3, 46.97], [-8.92, 2.06, 44.97], [-8.91, 5.39, 45.03], [-9.79, 6.25, 45.02], [-8.04, 4.52, 45.03], [-11.48, 6.5, 43.02], [-11.48, 3.17, 43.02], [-7.16, 1.88, 43.02], [-10.68, 2.24, 43.02], [-8.92, 2.06, 41.06], [-8.92, 5.39, 41.06], [-9.72, 6.31, 41.06], [-8.12, 4.46, 41.06], [-11.48, 6.5, 39.1], [-11.48, 3.17, 39.1], [-7.16, 1.88, 39.1], [-10.68, 2.24, 39.1], [-8.92, 2.06, 37.13], [-8.92, 5.39, 37.13], [-9.72, 6.31, 37.13], [-8.12, 4.46, 37.13], [-11.38, 6.4, 35.18], [-11.47, 3.11, 35.1], [-7.25, 1.8, 35.07], [-10.59, 2.24, 35.08], [-8.94, 2.16, 33.02], [-8.86, 5.45, 33.1], [-9.75, 6.3, 33.09], [-7.98, 4.59, 33.15], [-6.03, 3.99, 31.43], [-6.22, 0.72, 31.25], [-7.04, 1.64, 31.31], [-11.02, 2.97, 31.26], [-14.03, 4.26, 48.81], [-14.02, 0.94, 48.91], [-14.75, 1.92, 48.88], [-13.3, -0.05, 48.9], [-1.23, 2.05, 47.07], [-1.23, 5.38, 46.96], [-12.35, 4.02, 46.96], [-0.36, 4.52, 46.97], [-14.04, 4.28, 44.97], [-14.04, 0.95, 45.03], [-14.91, 1.82, 45.02], [-13.17, 0.08, 45.03], [-1.24, 2.06, 43.02], [-1.23, 5.39, 43.02], [-12.28, 4.1, 43.02], [-0.43, 4.46, 43.02], [-14.04, 4.28, 41.06], [-14.04, 0.96, 41.06], [-14.84, 1.88, 41.06], [-13.24, 0.03, 41.06], [-1.24, 2.06, 39.1], [-1.23, 5.39, 39.1], [-12.28, 4.1, 39.1], [-0.43, 4.46, 39.1], [-14.04, 4.28, 37.13], [-14.04, 0.96, 37.13], [-14.84, 1.88, 37.13], [-13.24, 0.03, 37.13], [-1.27, 2.13, 35.25], [-1.19, 5.42, 35.15], [-12.33, 3.98, 35.12], [-0.33, 4.55, 35.1], [-14.02, 4.22, 33.09], [-13.94, 0.91, 33.53], [-14.75, 1.83, 33.61], [-13.15, -0.01, 33.39], [-11.62, 0.42, 31.38], [-11.82, 3.89, 31.06], [-12.65, 4.78, 30.85], [-0.37, 3.46, 31.01], [-3.79, 6.48, 48.81], [-3.78, 3.15, 48.91], [-4.51, 4.14, 48.88], [-3.05, 2.16, 48.9], [-6.35, 4.27, 47.07], [-6.35, 0.94, 46.96], [-2.11, 6.24, 46.96], [-5.48, 0.09, 46.97], [-3.79, 6.49, 44.97], [-3.79, 3.17, 45.03], [-4.66, 4.03, 45.02], [-2.92, 2.3, 45.03], [-6.36, 4.28, 43.02], [-6.36, 0.96, 43.02], [-2.04, 6.31, 43.02], [-5.55, 0.03, 43.02], [-3.8, 6.5, 41.06], [-3.79, 3.17, 41.06], [-4.6, 4.1, 41.06], [-2.99, 2.24, 41.06], [-6.36, 4.28, 39.1], [-6.36, 0.96, 39.1], [-2.04, 6.31, 39.1], [-5.55, 0.03, 39.1], [-3.8, 6.5, 37.13], [-3.79, 3.17, 37.13], [-4.6, 4.1, 37.13], [-2.99, 2.24, 37.13], [-6.39, 4.26, 35.2], [-6.37, 0.93, 35.07], [-2.06, 6.29, 35.21], [-5.49, 0.07, 35.1], [-3.74, 6.23, 33.2], [-3.68, 2.9, 33.31], [-4.5, 3.78, 33.51], [-2.85, 2.01, 33.12], [-0.96, 1.16, 31.69], [-1.05, 4.41, 31.38], [-1.69, 5.41, 31.69], [-5.39, 6.47, 31.15]], "largest_force_eV_per_A": 0.234}, "run_times": ["structure search with the learned potential PET-MAD and D3 (280 atoms): 819 s on 16 vCPUs (Intel Xeon).", "r²SCAN+rVV10 potentials and edges of a bulk crystal in our DFT code, 2 runs (4 to 5 atoms): 8 s each on 16 vCPUs (AMD EPYC).", "HSE06 band edges of a bulk crystal in our DFT code (5 atoms): 29 s on 16 vCPUs (AMD EPYC).", "HSE06 band edges of a bulk crystal in our DFT code (4 atoms): 6 s on 16 vCPUs (AMD EPYC).", "r²SCAN+rVV10 relaxation of a slab in our DFT code (280 atoms): 3,704 s on 60 vCPUs (Intel Xeon).", "r²SCAN+rVV10 single point of a slab in our DFT code (280 atoms): 449 s on 60 vCPUs (Intel Xeon).", "r²SCAN+rVV10 relaxation of a slab in our DFT code, 2 runs (120 to 160 atoms): 525 to 727 s each on 16 vCPUs (Intel Xeon).", "r²SCAN+rVV10 single point of a slab in our DFT code, 2 runs (120 to 160 atoms): 73 to 146 s each on 16 vCPUs (Intel Xeon)."]}